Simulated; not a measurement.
{"material": "Pa-3 SrN₂O₆(100) on I4₁/a ZrGeO₄(001)", "family": "junctions of semiconductors and insulators", "design": {"substrate": "ZrGeO4", "film": "SrN2O6", "fit": 1}, "method": "One abrupt interface between two stoichiometric slabs in vacuum, at 0 K, with the film strained to the substrate. Indices are on the axes of each space group's standard setting. Each crystal was relaxed beforehand in r²SCAN+rVV10 in VASP. The learned potential PET-MAD ranked its faces and endings, and with D3 chose the arrangement, and but for magnetic metals and some other magnets set the film's thinning and inner displacements and each slab's far face, which DFT holds as they are. r²SCAN+rVV10 in our DFT code (PAW, 480 eV, dipole correction) relaxed up to 6 Å on each side of the interface, and the same atoms of each slab alone, for up to three pairs of endings. The values are those of the pair with the highest work of separation less the cost of its two cuts, which is the potential's less what the bare slabs gain in DFT. Band edges are those of the unstrained bulk crystals in HSE06, plus any spin–orbit shift from r²SCAN in VASP, lined up by the atoms' potentials in each slab's middle, and followed to the interface along any field there.", "check_against_measurements": {"summary": "The valence offsets were compared with published measurements on 103 pairs, whatever face was measured, and the conduction offsets on 40, many of them derived from measured gaps. They were 0.91 and 0.93 eV off (root mean square). Half of the valence offsets were within 0.38 eV, but 19 missed by over 1 eV, and the worst by 3.9 eV. Sorted afterwards, those with a face that is said to be made neutral by a partly filled plane, or with a warning of a field, did no better than predicting no change, and those with a gap of over 6 eV were about 1.2 eV off. The work and the dipole are unchecked. About a fifth of the library was added after this comparison: most of its magnets, ordered alloys and semimetals, every crystal of over 24 atoms, and those with Pr, Nd or a noble gas.", "properties": {"valence offset": {"bar": "missed, with a mean error in a change of 0.92 eV, against a bar of 0.35 and 1.76 for predicting no change", "least_change_taken_as_resolved": "0.95 eV"}, "conduction offset": {"bar": "missed, with a mean error in a change of 0.70 eV, against a bar of 0.35 and 1.42 for predicting no change", "least_change_taken_as_resolved": "0.95 eV"}}}, "known_limit": "Our DFT code often warns that a k-mesh, which is shifted off Γ, lacks the crystal's symmetry. For 107 bulk crystals with that warning, the HSE06 gaps were within 0.1 eV of VASP's. Its effect on the slabs is untested.", "warnings": ["Only those faces of SrN₂O₆ that have small cells were tried, so it may have one of lower energy.", "Nothing tests how far the two crystals would react in time, or whether this interface could be grown. Other faces, endings or oxygen contents can give very different values."], "caution": "Some of these results are doubtful; see the notes after them.", "substrate": {"formula": "ZrGeO4", "space_group": "I4_1/a", "lattice_lengths_A": [4.869, 4.869, 10.553], "face": "(001)", "cells_in_the_ending": 1, "outer_planes_before_relaxing": "O₂, ZrGe at 0.9 Å, O₂ at 1.7 Å, O₂ at 2.6 Å", "on_the_relaxed_bare_face": "each element's outermost atom lies at a depth of 0.0 Å for O, 0.7 Å for Ge and 1.0 Å for Zr", "hse06_gap_eV": 5.82, "r2scan_rvv10_gap_without_spin_orbit_coupling_eV": 4.63, "spin_orbit_coupling_included": true, "bare_ionisation_energy_eV": 8.81, "bare_electron_affinity_eV": 2.99}, "film": {"formula": "SrN2O6", "space_group": "Pa-3", "lattice_lengths_A": [7.684, 7.684, 7.684], "face": "(100)", "cells_in_the_ending": 1, "outer_planes_before_relaxing": "O₄, N₂ at 0.5 Å, Sr₂O₂ at 1.7 Å, O₂ at 1.9 Å", "on_the_relaxed_bare_face": "each element's outermost atom lies at a depth of 0.0 Å for O, 0.6 Å for N and 1.9 Å for Sr", "note": "The lattice lengths are the unstrained crystal's, and the bare levels the strained film's.", "hse06_gap_eV": 5.78, "r2scan_rvv10_gap_without_spin_orbit_coupling_eV": 4.31, "spin_orbit_coupling_included": true, "bare_ionisation_energy_eV": 9.64, "bare_electron_affinity_eV": 3.86}, "fit": "2 cells of SrN₂O₆(100) on 5 of ZrGeO₄(001), with [011] along [120], in 118.5 Å² and 390 atoms; the film is strained by +0.2% and +0.2% in the plane and +0.6% along its normal", "values": {"valence_offset_eV": -0.4, "conduction_offset_eV": -0.44, "work_of_separation_J_per_m2": 0.5, "shortest_distance_across_A": 2.3, "interface_dipole_eV": 0.42, "alignment": "staggered (type II), with the lower conduction edge in SrN₂O₆ and the higher valence edge in ZrGeO₄"}, "standard_errors": {}, "definitions": {"valence_offset_eV": "The film's valence edge less the substrate's.", "conduction_offset_eV": "The film's conduction edge less the substrate's.", "work_of_separation_J_per_m2": "The energy to part the interface into two relaxed slabs, with the film still strained.", "shortest_distance_across_A": "The shortest distance between an atom of the substrate and one of the film.", "interface_dipole_eV": "How far joining raises the film's levels against the substrate's, from where a common vacuum level puts them."}, "search": ["the learned potential PET-MAD, with D3's dispersion, relaxed 32 placings, and has a work of separation of 0.44 J/m² for this one", "ZrGeO₄ ends, before relaxing and in one cell of its face, in O₂, ZrGe at 0.9 Å, O₂ at 1.7 Å, O₂ at 2.6 Å", "SrN₂O₆ ends, before relaxing and in one cell of its face, in O₄, N₂ at 0.5 Å, Sr₂O₂ at 1.7 Å, O₂ at 1.9 Å"], "other_endings": [], "bonding": "shortest distance across 2.30 Å (O–Zr, the film's atom first); contacts within 1.17 times their covalent radii and 0.7 Å of both atoms' shortest: O–Zr 4.2 per nm² at 2.30–2.53 Å, Sr–O 3.4 per nm² at 2.64–2.95 Å, N–Zr 0.8 per nm² at 2.77 Å", "structure": {"cell_A": [[4.869, 9.737, 0.0], [-9.737, 4.869, 0.0], [0.0, 0.0, 51.2]], "symbols": "O O Zr Ge O O O O Zr Ge O O O O Zr Ge O O O O Zr Ge O O O O Zr Ge O O O O Zr Ge O O O O Zr Ge O O O O Zr Ge O O O O Zr Ge O O O O Zr Ge O O O O Zr Ge O O O O Zr Ge O O O O Zr Ge O O O O Zr Ge O O O O Zr Ge O O O O Zr Ge O O O O Zr Ge O O O O Zr Ge O O O O Zr Ge O O O O Zr Ge O O O O Zr Ge O O O O Zr Ge O O O O Zr Ge O O O O Zr Ge O O O O Zr Ge O O O O Zr Ge O O O O Zr Ge O O O O Zr Ge O O O O Zr Ge O O O O Zr Ge O O O O Zr Ge O O O O Zr Ge O O O O Zr Ge O O O O Zr Ge O O O O Zr Ge O O O O O O N N O O Sr Sr O O N N O O O O O O O O N N O O Sr Sr O O N N O O O O O O O O N N O O Sr Sr O O N N O O O O O O O O N N O O Sr Sr O O N N O O O O O O O O N N O O Sr Sr O O N N O O O O O O O O N N O O Sr Sr O O N N O O O O O O O O N N O O Sr Sr O O N N O O O O O O O O N N O O Sr Sr O O N N O O O O O O O O N N O O Sr Sr O O N N O O O O O O O O N N O O Sr Sr O O N N O O O O", "substrate_atoms": 210, "positions_from_the_learned_potential_A": [[-1.05, 8.5, 6.71], [-3.83, 6.1, 6.71], [-2.44, 7.3, 7.67], [-4.87, 4.87, 7.44], [-1.25, 5.75, 8.38], [-3.62, 8.85, 8.38], [-3.55, 6.46, 9.41], [-1.32, 8.14, 9.41], [-2.43, 9.74, 10.23], [-0.0, 7.3, 10.24], [-4.03, 8.61, 11.09], [-0.84, 6.0, 11.09], [-3.27, 6.01, 12.01], [-1.59, 8.6, 12.01], [-4.87, 4.87, 12.88], [-2.43, 7.3, 12.88], [-3.73, 8.14, 13.75], [-1.14, 6.46, 13.75], [-1.14, 8.9, 14.65], [-3.73, 5.71, 14.65], [-4.87, 7.3, 15.52], [-2.43, 4.87, 15.52], [-1.59, 6.17, 16.38], [-3.27, 8.44, 16.38], [-0.84, 8.44, 17.29], [-4.03, 6.17, 17.29], [-2.43, 7.3, 18.15], [-4.87, 4.87, 18.15], [-1.3, 5.71, 19.02], [-3.57, 8.9, 19.02], [-3.59, 6.47, 19.92], [-1.3, 8.15, 19.94], [-2.46, 9.74, 20.8], [-0.0, 7.28, 20.77], [-4.04, 8.62, 21.66], [-0.85, 5.96, 21.57], [-3.28, 6.04, 22.56], [-1.59, 8.63, 22.61], [-4.8, 4.86, 23.37], [-2.44, 7.32, 23.49], [-3.69, 8.21, 24.34], [-1.03, 6.49, 24.14], [-5.92, 3.63, 6.71], [-3.83, 10.97, 6.71], [-2.44, 12.17, 7.67], [-4.87, 9.74, 7.44], [-1.25, 10.62, 8.38], [-3.62, 13.72, 8.38], [-3.55, 11.33, 9.41], [-6.19, 3.28, 9.41], [-7.3, 4.87, 10.23], [-0.0, 12.17, 10.24], [-4.03, 13.48, 11.09], [-0.84, 10.86, 11.09], [-3.27, 10.87, 12.01], [-6.46, 3.73, 12.01], [-4.87, 9.74, 12.88], [-2.43, 12.17, 12.88], [-3.73, 13.01, 13.75], [-1.14, 11.33, 13.75], [-6.01, 4.03, 14.65], [-3.73, 10.58, 14.65], [-4.87, 12.17, 15.52], [-2.43, 9.74, 15.52], [-1.59, 11.03, 16.38], [-3.27, 13.31, 16.38], [-5.71, 3.57, 17.29], [-4.03, 11.03, 17.29], [-2.43, 12.17, 18.15], [-4.87, 9.74, 18.15], [-1.3, 10.58, 19.02], [-3.57, 13.77, 19.02], [-3.57, 11.34, 19.94], [-6.18, 3.28, 19.94], [-7.29, 4.87, 20.81], [-0.01, 12.17, 20.78], [-4.0, 13.49, 21.64], [-0.86, 10.89, 21.65], [-3.3, 10.88, 22.61], [-6.38, 3.7, 22.64], [-4.87, 9.8, 23.46], [-2.4, 12.14, 23.5], [-3.6, 13.1, 24.29], [-1.26, 11.09, 24.4], [-5.92, 8.5, 6.71], [-8.69, 6.1, 6.71], [-7.3, 7.3, 7.67], [-4.87, 14.6, 7.44], [-6.11, 5.75, 8.38], [1.25, 3.98, 8.38], [-8.42, 6.46, 9.41], [-6.19, 8.14, 9.41], [-7.3, 9.74, 10.23], [-4.87, 7.3, 10.24], [0.84, 3.74, 11.09], [-5.71, 6.0, 11.09], [-8.14, 6.01, 12.01], [-6.46, 8.6, 12.01], [0.0, 0.0, 12.88], [-7.3, 7.3, 12.88], [1.14, 3.27, 13.75], [-6.01, 6.46, 13.75], [-6.01, 8.9, 14.65], [-8.6, 5.71, 14.65], [-0.0, 2.43, 15.52], [-7.3, 4.87, 15.52], [-6.46, 6.17, 16.38], [1.59, 3.57, 16.38], [-5.71, 8.44, 17.29], [-8.9, 6.17, 17.29], [-7.3, 7.3, 18.15], [0.0, 0.0, 18.15], [-6.17, 5.71, 19.02], [1.3, 4.03, 19.02], [-8.42, 6.46, 19.96], [-6.18, 8.15, 19.97], [2.43, 4.87, 20.82], [-4.86, 7.31, 20.81], [0.85, 3.72, 21.67], [-5.71, 6.0, 21.66], [-8.16, 6.05, 22.72], [-6.42, 8.58, 22.75], [-4.83, 14.57, 23.43], [-7.29, 7.31, 23.65], [1.2, 3.48, 24.45], [-6.02, 6.29, 24.43], [3.82, 8.5, 6.71], [1.04, 6.1, 6.71], [2.43, 7.3, 7.67], [-0.0, 4.87, 7.44], [-6.11, 10.62, 8.38], [1.25, 8.85, 8.38], [1.32, 6.46, 9.41], [3.55, 8.14, 9.41], [2.43, 9.74, 10.23], [-4.87, 12.17, 10.24], [0.84, 8.61, 11.09], [-5.71, 10.86, 11.09], [1.59, 6.01, 12.01], [3.27, 8.6, 12.01], [0.0, 4.87, 12.88], [2.43, 7.3, 12.88], [1.14, 8.14, 13.75], [-6.01, 11.33, 13.75], [3.73, 8.9, 14.65], [1.14, 5.71, 14.65], [0.0, 7.3, 15.52], [-7.3, 9.74, 15.52], [-6.46, 11.03, 16.38], [1.59, 8.44, 16.38], [4.03, 8.44, 17.29], [0.84, 6.17, 17.29], [2.43, 7.3, 18.15], [0.0, 4.87, 18.15], [-6.17, 10.58, 19.02], [1.3, 8.9, 19.02], [1.32, 6.46, 19.93], [3.57, 8.14, 19.93], [2.45, 9.74, 20.79], [-4.87, 12.18, 20.8], [0.85, 8.56, 21.66], [-5.72, 10.86, 21.63], [1.49, 6.04, 22.6], [3.32, 8.6, 22.58], [-0.08, 4.87, 23.35], [2.38, 7.35, 23.42], [1.28, 8.39, 24.38], [-6.17, 11.24, 24.23], [-1.05, 3.63, 6.71], [1.04, 10.97, 6.71], [-2.44, 2.43, 7.67], [-0.0, 9.74, 7.44], [-1.25, 0.88, 8.38], [-3.62, 3.98, 8.38], [1.32, 11.33, 9.41], [-1.32, 3.28, 9.41], [-2.43, 4.87, 10.23], [-0.0, 2.43, 10.24], [-4.03, 3.74, 11.09], [-0.84, 1.13, 11.09], [1.59, 10.87, 12.01], [-1.59, 3.73, 12.01], [0.0, 9.74, 12.88], [-2.43, 2.43, 12.88], [-3.73, 3.27, 13.75], [-1.14, 1.59, 13.75], [-1.14, 4.03, 14.65], [1.14, 10.58, 14.65], [-0.0, 12.17, 15.52], [2.43, 9.74, 15.52], [-1.59, 1.3, 16.38], [-3.27, 3.57, 16.38], [-0.84, 3.57, 17.29], [0.84, 11.03, 17.29], [-2.43, 2.43, 18.15], [0.0, 9.74, 18.15], [-1.3, 0.84, 19.02], [-3.57, 4.03, 19.02], [1.3, 11.33, 19.93], [-1.29, 3.27, 19.93], [-2.44, 4.87, 20.76], [0.01, 2.43, 20.79], [-4.04, 3.76, 21.58], [-0.82, 1.12, 21.62], [1.55, 10.83, 22.56], [-1.63, 3.73, 22.57], [-0.01, 9.72, 23.35], [-2.47, 2.4, 23.44], [-3.86, 3.19, 24.18], [-1.2, 1.54, 24.23], [-0.32, 11.01, 44.49], [-6.2, 5.08, 44.4], [1.75, 10.37, 44.31], [-2.56, 13.04, 44.15], [-6.49, 4.03, 43.81], [0.59, 10.45, 43.88], [-5.8, 3.71, 42.79], [0.33, 9.93, 42.73], [-4.66, 6.16, 42.54], [-2.08, 11.06, 42.5], [-2.97, 8.38, 42.56], [-4.79, 11.77, 42.54], [-2.41, 8.11, 41.47], [-5.09, 11.25, 41.44], [-6.17, 11.54, 40.88], [-1.69, 8.96, 40.91], [-4.29, 10.46, 40.88], [-2.58, 6.99, 40.94], [1.06, 8.2, 40.45], [-0.64, 11.72, 40.33], [-2.56, 12.73, 40.4], [1.99, 10.16, 40.33], [-1.45, 12.55, 39.85], [1.2, 9.3, 39.87], [-6.02, 3.45, 38.82], [0.56, 9.53, 38.82], [-5.82, 9.84, 38.69], [-0.95, 7.4, 38.69], [-3.18, 8.9, 38.56], [-4.9, 12.58, 38.56], [-2.94, 9.53, 37.5], [-5.58, 12.72, 37.51], [-1.8, 9.49, 36.99], [-6.19, 11.74, 37.01], [4.1, 8.97, 36.95], [-3.84, 10.22, 36.95], [-0.2, 11.43, 36.57], [-6.86, 5.32, 36.56], [1.85, 10.72, 36.52], [-2.54, 12.96, 36.51], [-6.8, 4.2, 36.01], [0.7, 10.76, 36.02], [-6.12, 4.05, 34.96], [0.47, 10.12, 34.96], [-4.61, 6.18, 34.83], [-2.17, 11.05, 34.83], [-3.09, 8.31, 34.7], [-4.8, 11.98, 34.7], [-2.42, 8.17, 33.65], [-5.05, 11.35, 33.64], [-6.19, 11.4, 33.13], [-1.81, 9.15, 33.14], [-4.15, 10.67, 33.08], [-2.34, 7.05, 33.09], [1.3, 8.27, 32.7], [-0.49, 11.89, 32.71], [-2.54, 12.6, 32.65], [1.85, 10.36, 32.66], [-1.39, 12.56, 32.15], [1.23, 9.39, 32.15], [-6.02, 3.45, 31.09], [0.56, 9.53, 31.1], [-5.82, 9.84, 30.97], [-0.95, 7.4, 30.97], [-3.28, 9.0, 30.71], [-4.91, 12.46, 30.8], [-2.78, 9.71, 29.8], [-5.54, 12.75, 29.75], [-1.59, 9.5, 29.44], [3.31, 7.1, 29.32], [4.46, 8.94, 29.15], [-3.45, 10.6, 29.26], [0.34, 11.71, 28.65], [-6.57, 5.66, 28.49], [1.82, 10.13, 28.79], [-2.38, 13.35, 28.6], [-6.6, 4.5, 28.02], [1.04, 10.82, 28.1], [-5.96, 4.24, 26.97], [0.93, 10.62, 26.87], [-4.59, 6.7, 26.94], [-1.76, 11.26, 26.98], [-2.91, 8.82, 27.16], [-4.17, 12.08, 26.96], [-1.89, 8.18, 26.8], [-4.81, 11.16, 26.44], [-5.97, 10.92, 26.76], [-0.87, 8.82, 26.42], [-4.2, 10.43, 25.58], [-1.91, 6.94, 26.83], [-7.62, 8.57, 44.49], [1.1, 7.52, 44.4], [-5.55, 7.94, 44.31], [-0.13, 5.73, 44.15], [0.81, 6.46, 43.81], [-6.71, 8.02, 43.88], [1.5, 6.14, 42.79], [-6.97, 7.5, 42.73], [2.64, 8.59, 42.54], [0.36, 3.75, 42.5], [-0.54, 1.07, 42.56], [-2.35, 4.47, 42.54], [0.02, 0.81, 41.47], [-2.66, 3.95, 41.44], [-3.74, 4.24, 40.88], [0.74, 1.66, 40.91], [-1.86, 3.16, 40.88], [-5.01, 14.29, 40.94], [-6.24, 5.76, 40.45], [1.79, 4.42, 40.33], [-0.13, 5.43, 40.4], [-5.32, 7.73, 40.33], [0.98, 5.25, 39.85], [-6.1, 6.86, 39.87], [1.28, 5.89, 38.82], [-6.75, 7.1, 38.82], [-3.38, 2.54, 38.69], [-8.25, 4.96, 38.69], [-0.75, 1.6, 38.56], [-2.47, 5.28, 38.56], [-0.51, 2.23, 37.5], [-3.14, 5.41, 37.51], [0.64, 2.18, 36.99], [-3.75, 4.44, 37.01], [-3.21, 6.53, 36.95], [-1.41, 2.92, 36.95], [-7.5, 9.0, 36.57], [0.44, 7.75, 36.56], [-5.45, 8.28, 36.52], [-0.11, 5.66, 36.51], [0.51, 6.63, 36.01], [-6.6, 8.32, 36.02], [1.18, 6.49, 34.96], [-6.83, 7.69, 34.96], [2.7, 8.62, 34.83], [0.26, 3.75, 34.83], [-0.66, 1.01, 34.7], [-2.37, 4.68, 34.7], [0.02, 0.87, 33.65], [-2.61, 4.05, 33.64], [-3.76, 4.1, 33.13], [0.62, 1.85, 33.14], [-1.71, 3.37, 33.08], [-4.77, 14.35, 33.09], [-6.0, 5.83, 32.7], [1.94, 4.58, 32.71], [-0.1, 5.3, 32.65], [-5.46, 7.93, 32.66], [1.04, 5.26, 32.15], [-6.07, 6.96, 32.15], [1.28, 5.89, 31.09], [-6.75, 7.1, 31.1], [-3.38, 2.54, 30.97], [-8.25, 4.96, 30.97], [-0.91, 1.49, 30.78], [-2.38, 5.15, 30.77], [-0.59, 2.07, 29.72], [-3.17, 5.46, 29.84], [0.59, 1.95, 29.28], [-4.01, 4.64, 29.45], [-3.07, 6.59, 29.31], [-1.43, 2.74, 29.1], [-7.48, 9.11, 28.85], [0.35, 7.25, 28.64], [-5.43, 8.49, 28.68], [-0.42, 5.22, 28.6], [0.25, 6.12, 28.09], [-6.58, 8.57, 28.21], [0.85, 5.92, 26.99], [-6.82, 8.07, 27.07], [2.13, 8.18, 26.98], [0.34, 3.24, 26.92], [-0.88, 0.88, 27.12], [-2.88, 4.33, 26.98], [-0.31, 0.34, 26.17], [-2.56, 4.63, 25.85], [-3.31, 5.43, 25.18], [-8.96, 5.66, 25.72], [-1.49, 4.18, 25.35], [4.03, 9.1, 25.57]], "relaxed_positions_A": [[-1.05, 8.5, 6.71], [-3.83, 6.1, 6.71], [-2.44, 7.3, 7.67], [-4.87, 4.87, 7.44], [-1.25, 5.75, 8.38], [-3.62, 8.85, 8.38], [-3.55, 6.46, 9.41], [-1.32, 8.14, 9.41], [-2.43, 9.74, 10.23], [-0.0, 7.3, 10.24], [-4.03, 8.61, 11.09], [-0.84, 6.0, 11.09], [-3.27, 6.01, 12.01], [-1.59, 8.6, 12.01], [-4.87, 4.87, 12.88], [-2.43, 7.3, 12.88], [-3.73, 8.14, 13.75], [-1.14, 6.46, 13.75], [-1.14, 8.9, 14.65], [-3.73, 5.71, 14.65], [-4.87, 7.3, 15.52], [-2.43, 4.87, 15.52], [-1.59, 6.17, 16.38], [-3.27, 8.44, 16.38], [-0.84, 8.44, 17.29], [-4.03, 6.17, 17.29], [-2.43, 7.3, 18.15], [-4.87, 4.87, 18.15], [-1.3, 5.71, 19.02], [-3.57, 8.9, 19.02], [-3.58, 6.47, 19.92], [-1.3, 8.15, 19.94], [-2.45, 9.73, 20.8], [0.0, 7.29, 20.78], [-4.03, 8.62, 21.66], [-0.84, 5.96, 21.58], [-3.29, 6.05, 22.56], [-1.58, 8.62, 22.61], [-4.81, 4.86, 23.38], [-2.43, 7.32, 23.5], [-3.66, 8.21, 24.36], [-1.03, 6.47, 24.15], [-5.92, 3.63, 6.71], [-3.83, 10.97, 6.71], [-2.44, 12.17, 7.67], [-4.87, 9.74, 7.44], [-1.25, 10.62, 8.38], [-3.62, 13.72, 8.38], [-3.55, 11.33, 9.41], [-6.19, 3.28, 9.41], [-7.3, 4.87, 10.23], [-0.0, 12.17, 10.24], [-4.03, 13.48, 11.09], [-0.84, 10.86, 11.09], [-3.27, 10.87, 12.01], [-6.46, 3.73, 12.01], [-4.87, 9.74, 12.88], [-2.43, 12.17, 12.88], [-3.73, 13.01, 13.75], [-1.14, 11.33, 13.75], [-6.01, 4.03, 14.65], [-3.73, 10.58, 14.65], [-4.87, 12.17, 15.52], [-2.43, 9.74, 15.52], [-1.59, 11.03, 16.38], [-3.27, 13.31, 16.38], [-5.71, 3.57, 17.29], [-4.03, 11.03, 17.29], [-2.43, 12.17, 18.15], [-4.87, 9.74, 18.15], [-1.3, 10.58, 19.02], [-3.57, 13.77, 19.02], [-3.57, 11.33, 19.94], [-6.18, 3.28, 19.94], [-7.29, 4.87, 20.82], [-0.0, 12.17, 20.78], [-4.0, 13.48, 21.64], [-0.86, 10.89, 21.66], [-3.3, 10.88, 22.61], [-6.38, 3.69, 22.63], [-4.87, 9.8, 23.48], [-2.4, 12.14, 23.49], [-3.6, 13.1, 24.29], [-1.25, 11.1, 24.4], [-5.92, 8.5, 6.71], [-8.69, 6.1, 6.71], [-7.3, 7.3, 7.67], [-4.87, 14.6, 7.44], [-6.11, 5.75, 8.38], [1.25, 3.98, 8.38], [-8.42, 6.46, 9.41], [-6.19, 8.14, 9.41], [-7.3, 9.74, 10.23], [-4.87, 7.3, 10.24], [0.84, 3.74, 11.09], [-5.71, 6.0, 11.09], [-8.14, 6.01, 12.01], [-6.46, 8.6, 12.01], [0.0, 0.0, 12.88], [-7.3, 7.3, 12.88], [1.14, 3.27, 13.75], [-6.01, 6.46, 13.75], [-6.01, 8.9, 14.65], [-8.6, 5.71, 14.65], [0.0, 2.43, 15.52], [-7.3, 4.87, 15.52], [-6.46, 6.17, 16.38], [1.59, 3.57, 16.38], [-5.71, 8.44, 17.29], [-8.9, 6.17, 17.29], [-7.3, 7.3, 18.15], [0.0, 0.0, 18.15], [-6.17, 5.71, 19.02], [1.3, 4.03, 19.02], [-8.42, 6.46, 19.96], [-6.18, 8.14, 19.98], [2.44, 4.87, 20.82], [-4.86, 7.31, 20.82], [0.85, 3.73, 21.67], [-5.71, 6.0, 21.66], [-8.16, 6.06, 22.73], [-6.41, 8.58, 22.76], [-4.82, 14.57, 23.44], [-7.28, 7.31, 23.67], [1.2, 3.47, 24.45], [-6.02, 6.29, 24.44], [3.82, 8.5, 6.71], [1.04, 6.1, 6.71], [2.43, 7.3, 7.67], [-0.0, 4.87, 7.44], [-6.11, 10.62, 8.38], [1.25, 8.85, 8.38], [1.32, 6.46, 9.41], [3.55, 8.14, 9.41], [2.43, 9.74, 10.23], [-4.87, 12.17, 10.24], [0.84, 8.61, 11.09], [-5.71, 10.86, 11.09], [1.59, 6.01, 12.01], [3.27, 8.6, 12.01], [0.0, 4.87, 12.88], [2.43, 7.3, 12.88], [1.14, 8.14, 13.75], [-6.01, 11.33, 13.75], [3.73, 8.9, 14.65], [1.14, 5.71, 14.65], [0.0, 7.3, 15.52], [-7.3, 9.74, 15.52], [-6.46, 11.03, 16.38], [1.59, 8.44, 16.38], [4.03, 8.44, 17.29], [0.84, 6.17, 17.29], [2.43, 7.3, 18.15], [0.0, 4.87, 18.15], [-6.17, 10.58, 19.02], [1.3, 8.9, 19.02], [1.32, 6.45, 19.93], [3.58, 8.14, 19.94], [2.46, 9.74, 20.8], [-4.87, 12.17, 20.81], [0.85, 8.57, 21.66], [-5.72, 10.86, 21.64], [1.5, 6.04, 22.61], [3.32, 8.6, 22.58], [-0.08, 4.87, 23.36], [2.38, 7.35, 23.43], [1.28, 8.39, 24.38], [-6.15, 11.24, 24.22], [-1.05, 3.63, 6.71], [1.04, 10.97, 6.71], [-2.44, 2.43, 7.67], [-0.0, 9.74, 7.44], [-1.25, 0.88, 8.38], [-3.62, 3.98, 8.38], [1.32, 11.33, 9.41], [-1.32, 3.28, 9.41], [-2.43, 4.87, 10.23], [-0.0, 2.43, 10.24], [-4.03, 3.74, 11.09], [-0.84, 1.13, 11.09], [1.59, 10.87, 12.01], [-1.59, 3.73, 12.01], [0.0, 9.74, 12.88], [-2.43, 2.43, 12.88], [-3.73, 3.27, 13.75], [-1.14, 1.59, 13.75], [-1.14, 4.03, 14.65], [1.14, 10.58, 14.65], [0.0, 12.17, 15.52], [2.43, 9.74, 15.52], [-1.59, 1.3, 16.38], [-3.27, 3.57, 16.38], [-0.84, 3.57, 17.29], [0.84, 11.03, 17.29], [-2.43, 2.43, 18.15], [0.0, 9.74, 18.15], [-1.3, 0.84, 19.02], [-3.57, 4.03, 19.02], [1.29, 11.33, 19.93], [-1.29, 3.27, 19.92], [-2.44, 4.87, 20.77], [0.01, 2.43, 20.8], [-4.03, 3.76, 21.59], [-0.82, 1.12, 21.63], [1.55, 10.84, 22.56], [-1.62, 3.72, 22.56], [-0.01, 9.73, 23.37], [-2.47, 2.41, 23.45], [-3.87, 3.19, 24.16], [-1.21, 1.53, 24.23], [-0.33, 11.01, 44.46], [-6.21, 5.08, 44.37], [1.74, 10.37, 44.28], [-2.57, 13.04, 44.12], [-6.5, 4.03, 43.78], [0.58, 10.45, 43.85], [-5.81, 3.71, 42.75], [0.32, 9.93, 42.7], [-4.67, 6.16, 42.5], [-2.08, 11.06, 42.47], [-2.98, 8.38, 42.53], [-4.8, 11.77, 42.5], [-2.42, 8.11, 41.44], [-5.1, 11.25, 41.41], [-6.18, 11.54, 40.85], [-1.7, 8.96, 40.88], [-4.3, 10.46, 40.84], [-2.58, 6.99, 40.91], [1.05, 8.2, 40.42], [-0.65, 11.72, 40.3], [-2.57, 12.73, 40.37], [1.98, 10.16, 40.3], [-1.46, 12.55, 39.82], [1.2, 9.3, 39.84], [-6.03, 3.45, 38.78], [0.55, 9.53, 38.79], [-5.83, 9.84, 38.66], [-0.96, 7.4, 38.66], [-3.19, 8.9, 38.53], [-4.91, 12.58, 38.53], [-2.95, 9.53, 37.47], [-5.59, 12.72, 37.48], [-1.81, 9.48, 36.96], [-6.2, 11.74, 36.98], [4.09, 8.97, 36.92], [-3.85, 10.22, 36.92], [-0.21, 11.43, 36.54], [-6.87, 5.32, 36.53], [1.84, 10.72, 36.49], [-2.55, 12.96, 36.48], [-6.81, 4.19, 35.98], [0.69, 10.76, 35.98], [-6.13, 4.05, 34.93], [0.46, 10.12, 34.92], [-4.62, 6.18, 34.8], [-2.18, 11.05, 34.8], [-3.1, 8.31, 34.67], [-4.81, 11.98, 34.67], [-2.43, 8.17, 33.61], [-5.05, 11.35, 33.61], [-6.2, 11.4, 33.1], [-1.82, 9.15, 33.11], [-4.16, 10.67, 33.04], [-2.34, 7.05, 33.06], [1.29, 8.27, 32.67], [-0.5, 11.89, 32.68], [-2.55, 12.6, 32.62], [1.84, 10.36, 32.62], [-1.4, 12.56, 32.12], [1.22, 9.39, 32.12], [-6.03, 3.45, 31.06], [0.55, 9.53, 31.06], [-5.83, 9.84, 30.93], [-0.96, 7.4, 30.93], [-3.27, 9.02, 30.69], [-4.9, 12.43, 30.78], [-2.78, 9.72, 29.77], [-5.55, 12.76, 29.75], [-1.59, 9.51, 29.41], [3.3, 7.11, 29.32], [4.42, 8.96, 29.19], [-3.45, 10.61, 29.21], [0.31, 11.76, 28.6], [-6.59, 5.65, 28.5], [1.79, 10.18, 28.76], [-2.42, 13.34, 28.56], [-6.62, 4.5, 28.01], [1.02, 10.87, 28.07], [-5.97, 4.25, 26.96], [0.92, 10.66, 26.83], [-4.58, 6.67, 26.99], [-1.81, 11.26, 26.99], [-2.91, 8.8, 27.17], [-4.25, 12.07, 26.98], [-1.88, 8.17, 26.81], [-4.88, 11.14, 26.45], [-6.06, 10.91, 26.74], [-0.86, 8.83, 26.45], [-4.25, 10.38, 25.62], [-1.89, 6.94, 26.82], [-7.63, 8.57, 44.46], [1.09, 7.51, 44.37], [-5.56, 7.94, 44.28], [-0.13, 5.73, 44.12], [0.8, 6.46, 43.78], [-6.72, 8.02, 43.85], [1.49, 6.14, 42.75], [-6.98, 7.5, 42.7], [2.63, 8.59, 42.5], [0.35, 3.75, 42.47], [-0.55, 1.07, 42.53], [-2.36, 4.47, 42.5], [0.02, 0.81, 41.44], [-2.67, 3.95, 41.41], [-3.74, 4.23, 40.85], [0.74, 1.66, 40.88], [-1.87, 3.16, 40.84], [-5.02, 14.29, 40.91], [-6.25, 5.76, 40.42], [1.78, 4.42, 40.3], [-0.14, 5.43, 40.37], [-5.32, 7.73, 40.3], [0.98, 5.25, 39.82], [-6.11, 6.86, 39.84], [1.27, 5.89, 38.78], [-6.76, 7.1, 38.79], [-3.39, 2.53, 38.66], [-8.26, 4.96, 38.66], [-0.76, 1.6, 38.53], [-2.48, 5.28, 38.53], [-0.52, 2.23, 37.47], [-3.15, 5.41, 37.48], [0.63, 2.18, 36.96], [-3.76, 4.44, 36.98], [-3.22, 6.53, 36.92], [-1.42, 2.91, 36.92], [-7.51, 9.0, 36.54], [0.43, 7.75, 36.53], [-5.46, 8.28, 36.49], [-0.12, 5.66, 36.48], [0.5, 6.63, 35.98], [-6.61, 8.32, 35.98], [1.18, 6.48, 34.93], [-6.84, 7.69, 34.92], [2.69, 8.62, 34.8], [0.25, 3.75, 34.8], [-0.67, 1.01, 34.67], [-2.38, 4.67, 34.67], [0.01, 0.87, 33.61], [-2.62, 4.05, 33.61], [-3.77, 4.1, 33.1], [0.61, 1.85, 33.11], [-1.72, 3.37, 33.04], [-4.78, 14.35, 33.06], [-6.01, 5.83, 32.67], [1.93, 4.58, 32.68], [-0.11, 5.29, 32.62], [-5.47, 7.93, 32.62], [1.04, 5.26, 32.12], [-6.08, 6.96, 32.12], [1.27, 5.89, 31.06], [-6.76, 7.1, 31.06], [-3.39, 2.53, 30.93], [-8.26, 4.96, 30.93], [-0.92, 1.51, 30.77], [-2.39, 5.14, 30.76], [-0.59, 2.07, 29.7], [-3.17, 5.47, 29.83], [0.58, 1.95, 29.27], [-4.04, 4.67, 29.43], [-3.06, 6.61, 29.31], [-1.43, 2.74, 29.06], [-7.5, 9.11, 28.82], [0.34, 7.24, 28.63], [-5.43, 8.51, 28.65], [-0.43, 5.22, 28.58], [0.24, 6.12, 28.07], [-6.59, 8.56, 28.18], [0.85, 5.92, 26.98], [-6.82, 8.05, 27.05], [2.1, 8.22, 27.0], [0.33, 3.23, 26.93], [-0.87, 0.82, 27.13], [-2.83, 4.36, 27.01], [-0.31, 0.32, 26.16], [-2.54, 4.63, 25.86], [-3.3, 5.41, 25.2], [-8.97, 5.66, 25.72], [-1.49, 4.17, 25.33], [4.03, 9.09, 25.55]], "largest_force_eV_per_A": 0.184}, "notes_on_the_results": {"warnings": ["The joined cell has rearranged, moving an atom of O in SrN₂O₆ by 1.6 Å, and another search could end elsewhere.", "In the joined cell, through much of the slab of SrN₂O₆, some distances between neighbours have changed by about 0.3 Å beyond any strain, so it may no longer have the structure that is named."]}, "run_times": ["structure search with the learned potential PET-MAD and D3 (390 atoms): 2,139 s on 16 vCPUs (AMD EPYC).", "r²SCAN+rVV10 potentials and edges of a bulk crystal in our DFT code, 2 runs (12 to 36 atoms): 6 s each on 16 vCPUs (AMD EPYC).", "HSE06 band edges of a bulk crystal in our DFT code (12 atoms): 14 s on 16 vCPUs (AMD EPYC).", "HSE06 band edges of a bulk crystal in our DFT code (36 atoms): 16 s on 60 vCPUs (AMD EPYC).", "r²SCAN+rVV10 relaxation of a slab in our DFT code, 4 runs (180 to 390 atoms): 234 to 4,040 s each on 16 vCPUs (AMD EPYC).", "r²SCAN+rVV10 single point of a slab in our DFT code, 3 runs (180 to 390 atoms): 77 to 426 s each on 16 vCPUs (AMD EPYC)."]}